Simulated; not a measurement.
{"formula": "V15Ru", "space_group": "Pm-3m", "property": "magnetic ground state among collinear orders", "method": {"name": "r²SCAN", "program": "dft", "known_error": "On metals of V to Ni other than oxides and halides in our tests, it told rightly whether a magnet has a net moment or is an antiferromagnet in 82 of 96, made strong magnets' net moments 14% too large on average, and gave moments to 13 of 22 that have no magnetic order. Its competing phases and elements may have used any of our builds. Put on one zero, their energies agreed within 0.13 meV per atom in nine of ten, but about one magnetic run in fifty ended in another state."}, "notes": ["The moments are spins alone, and a site's is that within a sphere whose radius is about 0.4 of its atom's shortest bond.", "A label such as V1 counts that element's sites, in the structure's order.", "Moments that are too large can reverse the polarisation's sign, as they do in iron.", "In our tests r²SCAN made most magnetic metals' net moments too large, a few by over half. A weak moment can be several times too large, and even a large one may not be real."], "caution": "Some of these results are doubtful; see the notes after them.", "values": {"magnetic_order": "ferromagnetic", "kind_of_order_is_decided_in_this_method": false, "net_moment_μB_per_formula_unit": 3.04, "magnetisation_T": 0.17, "site_moments_μB": {"V1": 0.09, "V2": 0.72, "V3": -0.2, "V4": 0.11}, "spin_polarisation_at_fermi_level_percent": -20, "list_of_orders": [{"order": "parallel spins", "energy_meV_per_magnetic_atom": 0}, {"order": "spins opposed in 4/5 of the V2–V4 pairs at 2.58 Å (0.3 to 0.8 μB on only 8/11 of the V)", "energy_meV_per_magnetic_atom": 4.5}, {"order": "no moments", "energy_meV_per_magnetic_atom": 21}]}, "structure": {"cell": {"a": 5.967}, "sites": [["V", "1a", 0, 0, 0], ["V", "3c", 0, 0.5, 0.5], ["V", "3d", 0.5, 0, 0], ["V", "8g", 0.2498, 0.2498, 0.2498], ["Ru", "1b", 0.5, 0.5, 0.5]], "relaxed_in": "r²SCAN", "starting_structure": "a guess, made by putting other elements into another crystal's structure, and relaxing or resizing it with learned potentials"}, "ground_state": {"method": "r²SCAN", "program": "dft", "energy_above_hull_meV_per_atom": 0}, "notes_on_the_results": {"notes": ["By their coarse meshes of k-points, the list's energies can be several meV off.", "The polarisation is averaged over about 0.1 eV, and is negative since it favours the minority spin.", "The magnetic order is undecided, since the lowest states are too close to rank with confidence. One of them has opposed spins and no net moment, and the values are for another.", "This is the lowest state found from 14 collinear starts. The list's distances and energies, per magnetic atom, are from rougher runs with fewer k-points, on the structure relaxed from parallel spins. With the two compared states relaxed and with the full k-points, the best other state (spins opposed in 3/4 of the pairs at 2.58 Å) lies 3.2 meV per magnetic atom higher. The atoms that count as magnetic here are 1/5 of the V."]}}